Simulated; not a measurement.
{"series": "Adsorption of AlCl3 on fluorinated SiO₂", "what_changes": "its form and face", "about": "These values are gathered from the members' own records, and the series may have further members that aren't given here. A pair of members is compared in the methods that have both. The methods disagree on it if two put it in opposite orders, each by more than any stated margin, and it's otherwise too close to tell if one is within that margin. Signs are counted likewise. A percentage is null where the mean size is within the margin. Agreement between methods doesn't show that they're right.", "quantities": [{"quantity": "adsorption energy, in eV", "methods_and_checks": ["Plane-wave PAW DFT, with one adsorbate in a periodic slab's cell. A learned potential proposed the poses, r²SCAN+rVV10 relaxed the best, and the other functionals took its lowest structure, which they relaxed again on metals and left as it was elsewhere, so another form may be lower in them. Each value is for the lowest structure found in which the adsorbate stays whole, counted from the clean slab and the free adsorbate, and is negative for binding. A member that reacted in every start, or in effect in its lowest structure, is missing. Reactions weren't searched for and no barrier was calculated, so a member with no remark on a lower product may be only metastable too. Members can also differ in their cell, as each one's coverage shows, and unlike surfaces in their slab's thickness and in how fully they're ended."], "members": [{"member": "α-quartz SiO₂(0001) with 9.7 F per nm²", "note": "0.7 per nm²; Al bonded to the surface's F at 1.96 Å; counted from the monomer, though its vapour can be largely dimers; its class is unchecked against measurements", "r²SCAN+rVV10": -0.69, "rev-vdW-DF2": -0.51, "RPBE-D3": -0.44, "HSE06-D3": -0.69, "ωB97M-V": -0.68}, {"member": "α-cristobalite SiO₂(101) with 4.9 F per nm²", "note": "0.6 per nm²; Al bonded to the surface's F at 1.98 Å; counted from the monomer, though its vapour can be largely dimers; its class is unchecked against measurements", "r²SCAN+rVV10": -0.73, "rev-vdW-DF2": -0.55, "RPBE-D3": -0.49, "HSE06-D3": -0.75, "ωB97M-V": -0.73}, {"member": "amorphous SiO₂ with 4.1 F per nm²", "note": "0.7 per nm²; Al bonded to the surface's O at 1.97 Å; counted from a metastable form of the clean slab; counted from the monomer, though its vapour can be largely dimers; its class is unchecked against measurements", "r²SCAN+rVV10": -0.89, "rev-vdW-DF2": -0.7, "RPBE-D3": -0.64, "HSE06-D3": -0.91, "ωB97M-V": -0.89}], "agreement": {"margin": 0.05, "all methods": {"on_each_member's_sign": {"agree": 3, "disagree": 0}, "on_each_pair's_order": {"agree": 2, "disagree": 0, "too_close_to_tell": 1}}, "rev-vdW-DF2 against r²SCAN+rVV10": {"on_each_member's_sign": {"agree": 3, "disagree": 0}, "on_each_pair's_order": {"agree": 2, "disagree": 0, "too_close_to_tell": 1}, "mean_difference": 0.183, "mean_absolute_difference_as_percent_of_the_mean_size": 23.8, "mean_absolute_difference_in_changes_between_members_as_percent_of_their_mean_size": 5.0}, "RPBE-D3 against r²SCAN+rVV10": {"on_each_member's_sign": {"agree": 3, "disagree": 0}, "on_each_pair's_order": {"agree": 2, "disagree": 0, "too_close_to_tell": 1}, "mean_difference": 0.247, "mean_absolute_difference_as_percent_of_the_mean_size": 32.0, "mean_absolute_difference_in_changes_between_members_as_percent_of_their_mean_size": 5.0}, "HSE06-D3 against r²SCAN+rVV10": {"on_each_member's_sign": {"agree": 3, "disagree": 0}, "on_each_pair's_order": {"agree": 2, "disagree": 0, "too_close_to_tell": 1}, "mean_difference": -0.0133, "mean_absolute_difference_as_percent_of_the_mean_size": 1.7, "mean_absolute_difference_in_changes_between_members_as_percent_of_their_mean_size": 10.0}, "ωB97M-V against r²SCAN+rVV10": {"on_each_member's_sign": {"agree": 3, "disagree": 0}, "on_each_pair's_order": {"agree": 2, "disagree": 0, "too_close_to_tell": 1}, "mean_difference": 0.00333, "mean_absolute_difference_as_percent_of_the_mean_size": 0.4, "mean_absolute_difference_in_changes_between_members_as_percent_of_their_mean_size": 5.0}}}]}